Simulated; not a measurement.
{"material": "amorphous Si₅₉Y₄₁ oxynitride with 8% N", "family": "silicate, aluminate and oxynitride glasses", "design": {"Al": 0, "Mg": 0, "Sr": 0, "La": 0, "Y": 41, "Sc": 0, "Ta": 0, "Ti": 0, "nitrogen": 8}, "nominal_atomic_percent": {"Si": 21.64, "Y": 15.04, "O": 58.25, "N": 5.07}, "method": "One small cell of this glass, which a learned potential quenched from the melt. r²SCAN in the DFT code relaxed the atoms without spin, in a cell whose volume the potential had set, and HSE06 was run on the result. A gap lies between a cell's highest filled and lowest empty levels at Γ, so tail and defect states count. The formation energy is from the elements' crystals and O₂ and N₂ molecules, with no correction. The quench is many orders of magnitude faster than any real melt's, and the glass has no hydrogen or pores, so a deposited film may be denser or lighter. This composition may crystallise, unmix or lose nitrogen when it is really melted.", "check_against_measurements": "None of these values has been checked against measurements.", "atoms_in_the_cell": {"N": 4, "O": 46, "Si": 17, "Y": 12}, "shows_crystalline_order": false, "formation_energy_ev_per_atom": -3.127, "r2scan_gap_ev": 4.647, "hse06_gap_ev": 5.588, "relaxation": {"converged": true, "steps": 8, "energy_change_ev": -0.098, "largest_force_left_ev_per_angstrom": 0.051}, "structure_from_the_learned_potential": {"cubic_cell_side_angstrom": 10.235, "positions_angstrom": {"N": [[4.726, 3.075, 1.153], [5.043, 6.394, 7.297], [0.556, 1.77, 9.4], [3.751, 1.606, 9.061]], "O": [[3.718, 1.089, 5.751], [6.454, 2.245, 9.595], [10.13, 5.256, 3.455], [5.991, 6.014, 1.229], [5.031, 4.064, 8.758], [8.305, 9.858, 2.468], [3.498, 0.855, 2.192], [9.586, 6.26, 1.001], [8.854, 3.887, 9.627], [4.592, 7.586, 2.686], [2.82, 4.754, 7.895], [3.583, 9.184, 10.124], [7.305, 6.594, 8.656], [2.147, 4.343, 0.255], [5.223, 9.555, 8.23], [7.896, 3.928, 2.643], [5.43, 9.559, 4.804], [8.409, 9.602, 7.175], [4.436, 4.013, 5.992], [6.95, 8.9, 0.246], [7.397, 7.512, 3.064], [2.687, 8.888, 5.03], [9.611, 7.208, 6.764], [1.07, 6.264, 8.702], [1.848, 6.713, 2.072], [3.532, 6.376, 9.926], [6.173, 0.793, 1.633], [0.213, 2.846, 2.394], [5.727, 5.697, 3.927], [2.799, 5.951, 5.263], [7.216, 4.847, 6.506], [8.982, 3.064, 4.699], [8.798, 9.069, 4.824], [8.558, 0.716, 0.201], [6.478, 1.516, 6.015], [1.127, 0.772, 5.969], [10.044, 7.867, 2.997], [0.353, 3.727, 7.667], [1.859, 3.6, 5.627], [7.1, 7.495, 6.118], [2.686, 9.882, 7.611], [0.997, 0.164, 1.216], [10.154, 9.124, 9.471], [5.344, 1.941, 3.785], [3.316, 4.01, 3.409], [8.713, 1.984, 7.658]], "Si": [[10.21, 0.331, 10.152], [2.313, 5.479, 9.343], [9.645, 2.865, 8.69], [2.525, 10.153, 5.978], [6.751, 6.232, 7.145], [4.887, 2.676, 9.7], [4.425, 4.845, 7.454], [3.798, 10.147, 8.814], [8.522, 8.286, 6.265], [4.905, 1.682, 2.175], [9.435, 3.73, 3.246], [8.619, 8.526, 3.284], [7.436, 10.153, 1.119], [6.024, 6.739, 2.707], [5.256, 0.872, 5.115], [3.094, 4.354, 4.946], [0.253, 6.428, 2.312]], "Y": [[0.863, 5.492, 6.511], [2.065, 2.32, 7.502], [1.867, 2.277, 1.178], [2.647, 9.008, 1.869], [6.694, 3.762, 4.752], [7.184, 4.124, 0.596], [3.655, 5.343, 1.763], [6.998, 0.684, 8.214], [9.405, 7.183, 9.279], [5.361, 7.612, 9.516], [9.209, 1.109, 5.738], [4.492, 7.58, 5.158]]}}, "structure_relaxed_by_dft": {"cubic_cell_side_angstrom": 10.235, "positions_angstrom": {"N": [[4.762, 3.094, 1.176], [5.046, 6.38, 7.312], [0.567, 1.787, 9.383], [3.725, 1.631, 9.122]], "O": [[3.725, 1.046, 5.762], [6.457, 2.202, 9.599], [10.144, 5.209, 3.416], [5.995, 6.063, 1.179], [5.079, 4.067, 8.806], [8.346, 9.809, 2.4], [3.529, 0.848, 2.183], [9.572, 6.266, 0.992], [8.849, 3.887, 9.616], [4.571, 7.597, 2.67], [2.846, 4.713, 7.939], [3.58, 9.181, 10.106], [7.319, 6.627, 8.64], [2.135, 4.357, 0.281], [5.162, 9.575, 8.186], [7.893, 3.941, 2.621], [5.432, 9.552, 4.76], [8.435, 9.569, 7.171], [4.452, 3.999, 6.021], [6.938, 9.063, 0.093], [7.364, 7.507, 3.042], [2.689, 8.836, 5.162], [9.592, 7.18, 6.712], [1.1, 6.268, 8.7], [1.836, 6.719, 2.061], [3.552, 6.376, 9.944], [6.2, 0.806, 1.671], [0.191, 2.799, 2.381], [5.695, 5.675, 3.859], [2.82, 5.94, 5.271], [7.237, 4.866, 6.492], [8.949, 3.034, 4.663], [8.742, 9.067, 4.806], [8.601, 0.793, 0.228], [6.476, 1.49, 6.017], [1.112, 0.77, 5.947], [10.025, 7.821, 3.039], [0.324, 3.731, 7.64], [1.864, 3.604, 5.663], [7.063, 7.502, 6.111], [2.601, 9.995, 7.675], [1.031, 0.171, 1.197], [10.129, 9.143, 9.49], [5.343, 1.947, 3.804], [3.299, 3.98, 3.443], [8.7, 1.962, 7.668]], "Si": [[10.22, 0.355, 10.153], [2.334, 5.483, 9.368], [9.637, 2.871, 8.675], [2.507, 10.154, 6.018], [6.752, 6.234, 7.15], [4.906, 2.661, 9.729], [4.447, 4.822, 7.49], [3.777, 10.187, 8.824], [8.503, 8.27, 6.241], [4.926, 1.692, 2.194], [9.423, 3.702, 3.218], [8.6, 8.505, 3.275], [7.462, 10.212, 1.095], [5.996, 6.745, 2.668], [5.26, 0.852, 5.115], [3.105, 4.346, 4.975], [0.246, 6.414, 2.307]], "Y": [[0.894, 5.51, 6.512], [2.058, 2.316, 7.534], [1.879, 2.284, 1.184], [2.672, 9.01, 1.829], [6.689, 3.758, 4.752], [7.193, 4.143, 0.576], [3.657, 5.306, 1.793], [7.024, 0.602, 8.265], [9.429, 7.191, 9.277], [5.356, 7.636, 9.504], [9.189, 1.115, 5.75], [4.512, 7.59, 5.171]]}}, "run_times": ["a learned potential's quench at 7 K/ps in LAMMPS, 4 melts to a run, 4 runs (398 atoms): 3,286 to 3,378 s each on 4 vCPUs (Intel Xeon).", "a learned potential's quench of 6 small cells in LAMMPS (79 atoms): 200 s on 4 vCPUs (AMD EPYC).", "r²SCAN relaxation, 6 runs (79 to 82 atoms): 21 to 116 s each on 16 vCPUs (AMD EPYC, Intel Xeon).", "r²SCAN single point, 6 runs (79 to 82 atoms): 7 to 14 s each on 16 vCPUs (AMD EPYC).", "HSE06 single point, 6 runs (79 to 82 atoms): 18 to 26 s each on 16 vCPUs (AMD EPYC, Intel Xeon)."]}